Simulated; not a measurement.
{"series": "Wet etching by water, helped by ethylenediamine, with 3 further water molecules: Si(OH)₃ bound to SiH₃ through a bridge", "what_changes": "the bridge", "about": "These values are gathered from the members' own records, and the series may have further members that aren't given here. A pair of members is compared in the methods that have both. The methods disagree on it if two put it in opposite orders, each by more than any stated margin, and it's otherwise too close to tell if one is within that margin. Signs are counted likewise. A percentage is null where the mean size is within the margin. Agreement between methods doesn't show that they're right.", "quantities": [{"quantity": "the free-energy barrier at 25 °C, in kJ/mol, as the largest rise from the separate reactants, their complex or an intermediate", "methods_and_checks": ["Each cluster is a free molecule, whose name gives the bond that breaks after a dash, or as atoms 1 and 2 of its SMILES, and one step's rate isn't a film's etch rate. The functionals' values are def2-TZVPD single points by PySCF 2.15.1, in SMD water unless another continuum is named, on B3LYP-D4's structures, which a learned potential proposed, and with B3LYP-D4's vibrations. Any CCSD(T) is Psi4 1.11's DLPNO, with MP2's correction to the basis limit and ωB97M-V's solvation. The separate reactants are the cluster alone, and the etchant with its waters, each at 1 mol/L but for water, which is pure. Every method's barrier is along the path whose top is the lowest found by ωB97M-V, though it may start from a minimum beside that path, and every method's highest free energy is on that same path, which needn't be the lowest by the other methods. These calculations missed their check against measurements. ωB97M-V's barriers are 13 kJ/mol (17%) off on average for molecules in water, and order 49 of 53 clearly different pairs rightly, but its differences are about as far off as the measured ones are large. Against films' etch rates it's 27 kJ/mol (30%) off for Si, Ge and their compounds, and 44 (54%) too low for metals' oxides. It orders only 24 of 35 clear pairs of films rightly, and wrongly makes nitride faster than silica in dilute HF, and Ge slower than Si in H₂O₂.", "Water's own path also runs in such a bath, so a barrier above water's doesn't mean that this etchant slows the step."], "members": [{"member": "Si(OH)₃–OSiH₃", "note": "Associative.", "ωB97M-V": 48.8, "PBE0-D3(BJ)": 57.7, "r²SCAN-D4": 53.6, "LC-ωPBE-D3(BJ)": 52.2, "ωB97M-V in C-PCM": 53.4}, {"member": "Si(OH)₃–NHSiH₃", "note": "Associative.", "ωB97M-V": 68.1, "PBE0-D3(BJ)": 63.1, "r²SCAN-D4": 59.0, "LC-ωPBE-D3(BJ)": 62.8, "ωB97M-V in C-PCM": 67.1}, {"member": "Si(OH)₃–N(SiH₃)₂", "note": "Associative.", "ωB97M-V": 63.5, "PBE0-D3(BJ)": 63.8, "r²SCAN-D4": 59.3, "LC-ωPBE-D3(BJ)": 59.5, "ωB97M-V in C-PCM": 60.4}, {"member": "Si(OH)₃–CH₂SiH₃", "note": "Associative.", "ωB97M-V": 117.8, "PBE0-D3(BJ)": 116.3, "r²SCAN-D4": 110.6, "LC-ωPBE-D3(BJ)": 129.1, "ωB97M-V in C-PCM": 114.8}], "agreement": {"margin": 4.0, "all methods": {"on_each_member's_sign": {"agree": 4, "disagree": 0}, "on_each_pair's_order": {"agree": 5, "disagree": 0, "too_close_to_tell": 1}}, "PBE0-D3(BJ) against ωB97M-V": {"on_each_member's_sign": {"agree": 4, "disagree": 0}, "on_each_pair's_order": {"agree": 5, "disagree": 0, "too_close_to_tell": 1}, "mean_difference": 0.675, "mean_absolute_difference_as_percent_of_the_mean_size": 5.3, "mean_absolute_difference_in_changes_between_members_as_percent_of_their_mean_size": 20.6}, "r²SCAN-D4 against ωB97M-V": {"on_each_member's_sign": {"agree": 4, "disagree": 0}, "on_each_pair's_order": {"agree": 5, "disagree": 0, "too_close_to_tell": 1}, "mean_difference": -3.92, "mean_absolute_difference_as_percent_of_the_mean_size": 8.5, "mean_absolute_difference_in_changes_between_members_as_percent_of_their_mean_size": 21.1}, "LC-ωPBE-D3(BJ) against ωB97M-V": {"on_each_member's_sign": {"agree": 4, "disagree": 0}, "on_each_pair's_order": {"agree": 5, "disagree": 0, "too_close_to_tell": 1}, "mean_difference": 1.35, "mean_absolute_difference_as_percent_of_the_mean_size": 8.0, "mean_absolute_difference_in_changes_between_members_as_percent_of_their_mean_size": 27.0}, "ωB97M-V in C-PCM against ωB97M-V": {"on_each_member's_sign": {"agree": 4, "disagree": 0}, "on_each_pair's_order": {"agree": 6, "disagree": 0}, "mean_difference": -0.625, "mean_absolute_difference_as_percent_of_the_mean_size": 3.9, "mean_absolute_difference_in_changes_between_members_as_percent_of_their_mean_size": 11.9}}}, {"quantity": "the path's highest free energy above the separate reactants at 25 °C, in kJ/mol", "methods_and_checks": ["Each cluster is a free molecule, whose name gives the bond that breaks after a dash, or as atoms 1 and 2 of its SMILES, and one step's rate isn't a film's etch rate. The functionals' values are def2-TZVPD single points by PySCF 2.15.1, in SMD water unless another continuum is named, on B3LYP-D4's structures, which a learned potential proposed, and with B3LYP-D4's vibrations. Any CCSD(T) is Psi4 1.11's DLPNO, with MP2's correction to the basis limit and ωB97M-V's solvation. The separate reactants are the cluster alone, and the etchant with its waters, each at 1 mol/L but for water, which is pure. Every method's barrier is along the path whose top is the lowest found by ωB97M-V, though it may start from a minimum beside that path, and every method's highest free energy is on that same path, which needn't be the lowest by the other methods. These calculations missed their check against measurements. ωB97M-V's barriers are 13 kJ/mol (17%) off on average for molecules in water, and order 49 of 53 clearly different pairs rightly, but its differences are about as far off as the measured ones are large. Against films' etch rates it's 27 kJ/mol (30%) off for Si, Ge and their compounds, and 44 (54%) too low for metals' oxides. It orders only 24 of 35 clear pairs of films rightly, and wrongly makes nitride faster than silica in dilute HF, and Ge slower than Si in H₂O₂.", "Water's own path also runs in such a bath, so a barrier above water's doesn't mean that this etchant slows the step."], "members": [{"member": "Si(OH)₃–OSiH₃", "ωB97M-V": 48.8, "PBE0-D3(BJ)": 50.1, "r²SCAN-D4": 41.7, "LC-ωPBE-D3(BJ)": 49.7, "ωB97M-V in C-PCM": 53.4}, {"member": "Si(OH)₃–NHSiH₃", "ωB97M-V": 68.1, "PBE0-D3(BJ)": 58.9, "r²SCAN-D4": 51.2, "LC-ωPBE-D3(BJ)": 62.8, "ωB97M-V in C-PCM": 67.1}, {"member": "Si(OH)₃–N(SiH₃)₂", "ωB97M-V": 63.5, "PBE0-D3(BJ)": 59.3, "r²SCAN-D4": 51.7, "LC-ωPBE-D3(BJ)": 59.5, "ωB97M-V in C-PCM": 60.4}, {"member": "Si(OH)₃–CH₂SiH₃", "ωB97M-V": 117.8, "PBE0-D3(BJ)": 114.9, "r²SCAN-D4": 107.3, "LC-ωPBE-D3(BJ)": 129.1, "ωB97M-V in C-PCM": 114.8}], "agreement": {"margin": 4.0, "all methods": {"on_each_member's_sign": {"agree": 4, "disagree": 0}, "on_each_pair's_order": {"agree": 5, "disagree": 0, "too_close_to_tell": 1}}, "PBE0-D3(BJ) against ωB97M-V": {"on_each_member's_sign": {"agree": 4, "disagree": 0}, "on_each_pair's_order": {"agree": 5, "disagree": 0, "too_close_to_tell": 1}, "mean_difference": -3.75, "mean_absolute_difference_as_percent_of_the_mean_size": 5.9, "mean_absolute_difference_in_changes_between_members_as_percent_of_their_mean_size": 15.5}, "r²SCAN-D4 against ωB97M-V": {"on_each_member's_sign": {"agree": 4, "disagree": 0}, "on_each_pair's_order": {"agree": 5, "disagree": 0, "too_close_to_tell": 1}, "mean_difference": -11.6, "mean_absolute_difference_as_percent_of_the_mean_size": 15.5, "mean_absolute_difference_in_changes_between_members_as_percent_of_their_mean_size": 14.5}, "LC-ωPBE-D3(BJ) against ωB97M-V": {"on_each_member's_sign": {"agree": 4, "disagree": 0}, "on_each_pair's_order": {"agree": 5, "disagree": 0, "too_close_to_tell": 1}, "mean_difference": 0.725, "mean_absolute_difference_as_percent_of_the_mean_size": 7.2, "mean_absolute_difference_in_changes_between_members_as_percent_of_their_mean_size": 25.9}, "ωB97M-V in C-PCM against ωB97M-V": {"on_each_member's_sign": {"agree": 4, "disagree": 0}, "on_each_pair's_order": {"agree": 6, "disagree": 0}, "mean_difference": -0.625, "mean_absolute_difference_as_percent_of_the_mean_size": 3.9, "mean_absolute_difference_in_changes_between_members_as_percent_of_their_mean_size": 11.9}}}]}